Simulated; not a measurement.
{"property": "how strain changes a point defect's energies", "host": "polar orthorhombic HfO2", "formula": "HfO2", "defect": "Ti on a site of Hf paired with a vacancy of Hf", "symbol": "Ti_Hf–v_Hf", "method": "Plane-wave PAW DFT, in a supercell of 144 sites with one k-point away from Γ, Gaussian smearing of 0.01 eV and no symmetry, at 0 K and without vibrations, dispersion or spin–orbit coupling. Each charge starts from its own lowest site, structure and spin, which a search of many sites, rebonded shapes and random moves had found in r²SCAN and HSE06, without strain and with an older build. HSE06 relaxed the atoms to 0.005 eV/Å without strain, and to 0.01 at each strain of the series. DD-r²SCAN and r²SCAN each moved the atoms again, without strain. Each method has its own lattice and elastic constants, and its cutoff's middle is 510 eV in HSE06, 570 eV in DD-r²SCAN and 570 eV in r²SCAN. DD-r²SCAN is a dielectric-dependent global hybrid on r²SCAN, whose 21.2% of exact exchange is the inverse of r²SCAN's optical permittivity. Each relaxed cell was searched for lower electronic states. A strained one starts from the unstrained structure and magnetic order, so another form may come lower under strain. Dipoles come from the stress less the perfect supercell's, averaged over the defect's own symmetry. Charged formation energies have Kumagai and Oba's correction, with r²SCAN's static permittivity and its slope in the strain. Their dipoles take the band edge's own slope, in place of the program's estimated offset.", "known_error": "Against measurements, and as a share of their mean size, HSE06 missed the volumes of 12 dopants in Si, Ge, GaAs and diamond by 20% on average, the pressure shifts of 16 levels in Si, Ge, GaAs and InP by 19%, and the traceless dipoles of 6 defects in Si and diamond by 26%, with every clear sign right. Most of those levels' shifts are largely the band's own. No other host was checked, and so no oxide or nitride.", "definitions": "Strain and stress are positive in tension. The conventional cell's a lies along x and its b in the plane of x and y, and tensors are listed as xx, yy, zz, yz, xz and xy. The elastic dipole is minus the formation energy's slope in the strain, with the atoms' chemical potentials fixed. The relaxation volume is that energy's slope in the pressure, where 1 Å³ is 6.24 meV/GPa. It's the crystal's change of volume at a fixed number of sites. An atom's listed neighbours are only its nearest, and may leave out bonds that are over about a tenth longer. So these volumes and the series leave out the new site that a vacancy's atom may take elsewhere, which its formation volume and enthalpy would include. A charged defect's values depend on where its electrons go, and have the Fermi level tied to the valence band's top unless they name the conduction band. Where a strain splits either edge, dipoles and slopes take its mean, while the series takes the highest valence state and the lowest conduction one. Under biaxial strain the crystal is a film on the named plane with a free face, and under uniaxial stress a bar along the named direction with free sides, both by linear elasticity. The values hold only for the printed form and its copies under the host's symmetry. Any form on an unlike site or along an unlike bond wasn't strained, though it can lie close in energy and have slopes of the other sign.", "notes": ["By the search it can also take the charge -6, -5, -4, -1, 0 and +2, at which it wasn't strained."], "host_crystal": {"space_group": "Pca2_1", "a_b_c_Å": {"HSE06": [5.245, 5.034, 5.061], "DD-r²SCAN": [5.226, 5.017, 5.043], "r²SCAN": [5.246, 5.03, 5.059]}, "volume_per_atom_Å3": {"HSE06": 11.14, "DD-r²SCAN": 11.02, "r²SCAN": 11.12}, "bulk_modulus_GPa": {"HSE06": 222, "DD-r²SCAN": 235, "r²SCAN": 223}, "elastic_constants_in_HSE06_GPa": {"C11": 384, "C12": 146, "C13": 108, "C22": 425, "C23": 134, "C33": 416, "C44": 100, "C55": 93, "C66": 137}, "band_gap_eV": {"HSE06": 6.09, "DD-r²SCAN": 6.9, "r²SCAN": 4.94}, "gap_under_pressure_meV_per_GPa": {"HSE06": 8.8, "DD-r²SCAN": 11.3, "r²SCAN": 11.1}, "dipole_to_add_per_unit_charge_for_the_conduction_band_in_HSE06_eV": [-0.1, 2.9, 3.4, 0.0, 0.0, 0.0]}, "states": [{"charge": -2, "net_spin_μB": 0, "structure_in_HSE06": {"point_group_within_0.1_Å": "1", "in_words": "One Ti has 1 O at 1.71 Å and 5 O at 1.98 to 2.24 Å, and lies 0.18 Å from a site of Hf, which in the perfect crystal has 7 neighbours at a mean 2.15 Å. One O lies between the sites, with 1 O at 1.45 Å and 1 Hf at 2.11 Å. A site of O, which in the perfect crystal has 3 neighbours at a mean 2.10 Å, is empty, with 2 Hf at 2.20 to 2.26 Å from its middle. A site of Hf, which in the perfect crystal has 7 neighbours at a mean 2.15 Å, is empty, with 6 O at 2.12 to 2.59 Å from its middle. The host's other largest moves are O by 0.46 Å and O by 0.39 Å.", "nearest_atoms_Å": ["Ti -0.09 1.14 2.39", "O 0.35 0.01 -1.15", "O 1.78 -0.20 -1.18", "O 0.85 -0.22 1.95", "O -0.55 0.31 4.12", "O -1.75 0.30 1.62", "O 1.29 2.21 3.49", "Hf 0.10 1.23 -2.86", "O -1.06 2.59 1.03", "O -1.30 2.63 3.55", "Hf -2.39 1.28 -0.12", "O -1.22 -2.44 1.05", "O 1.59 -2.81 1.10", "O 1.52 -2.94 -1.66", "O -1.42 -2.59 -1.67"]}, "Bader_charges_and_volumes_in_HSE06": "Ti +2.38 e and 7.2 Å³; O -0.66 e and 14.1 Å³; the perfect host's Hf +2.78 e and 9.7 Å³; the perfect host's O -1.39 e and 11.9 Å³", "elastic_dipole_eV": {"HSE06": [-5.3, 6.2, 13.0, 2.6, -3.9, 1.2], "DD-r²SCAN": [-6.5, 5.5, 12.7, 2.9, -3.6, 1.1], "r²SCAN": [-6.6, 5.2, 12.1, 2.9, -3.4, 1.0]}, "relaxation_volume_Å3": {"HSE06": 3.1, "DD-r²SCAN": 2.6, "r²SCAN": 2.4}, "relaxation_volume_with_the_Fermi_level_at_the_conduction_band_Å3": {"HSE06": 0.3, "DD-r²SCAN": -1.0, "r²SCAN": -1.1}, "slopes_of_the_formation_energy": {"meV_per_%_of_biaxial_strain": {"(0 0 1)": {"HSE06": 66, "DD-r²SCAN": 86, "r²SCAN": 86}}, "meV_per_%_of_strain_under_uniaxial_stress": {"[1 0 0]": {"HSE06": 92, "DD-r²SCAN": 105, "r²SCAN": 103}}}}], "agreement_of_the_methods": "Each of the defect's volumes and slopes has 3 methods. Of the 4 that aren't close to zero, they differ on the sign of 1 (the volume of the charge -2 at the conduction band), and their range is a median 22% of the largest size.", "series_in_HSE06": {"hydrostatic_pressure": {"volume_change_%": [-1.5, 0.0, 1.5], "pressure_GPa": [3.48, 0.0, -3.15], "band_gap_eV": [6.121, 6.085, 6.062], "charge_-2": {"change_in_formation_energy_meV": [43, 0, -75], "mean_distance_from_Ti_to_its_1_nearest_O_Å": [1.714, 1.713, 1.714], "mean_distance_from_an_empty_site_of_Hf_to_its_neighbours_less_any_that_has_left_its_site_Å": [2.336, 2.367, 2.398]}}, "biaxial_strain_on_(0 0 1)": {"strain_%": [-2.0, -1.0, 0.0, 1.0, 2.0], "stress_GPa": [-10.51, -5.04, 0.0, 4.52, 8.34], "volume_change_per_unit_strain": 1.42, "band_gap_eV": [6.093, 6.098, 6.085, 6.081, 6.102], "rise_of_the_valence_top_beyond_its_mean_slope_meV": [17, -2, 0, -3, -18], "charge_-2": {"change_in_formation_energy_meV": [-346, -108, 0, 33, 5], "mean_distance_from_Ti_to_its_1_nearest_O_Å": [1.713, 1.713, 1.713, 1.715, 1.717], "mean_distance_from_an_empty_site_of_Hf_to_its_neighbours_less_any_that_has_left_its_site_Å": [2.318, 2.341, 2.367, 2.394, 2.423]}}, "uniaxial_stress_along_[1 0 0]": {"strain_%": [-1.0, 0.0, 1.0], "stress_GPa": [-3.36, 0.0, 3.11], "volume_change_per_unit_strain": 0.54, "band_gap_eV": [6.071, 6.085, 6.102], "charge_-2": {"change_in_formation_energy_meV": [-107, 0, 81], "mean_distance_from_Ti_to_its_1_nearest_O_Å": [1.713, 1.713, 1.714], "mean_distance_from_an_empty_site_of_Hf_to_its_neighbours_less_any_that_has_left_its_site_Å": [2.356, 2.367, 2.378]}}}, "run_times": ["HSE06 relaxation and search for lower states of the perfect supercell, in the DFT code (144 atoms): 43 s on one H200.", "HSE06 relaxation and search for lower states, in the DFT code (143 atoms): 45 s on one H100.", "HSE06 relaxations and searches for lower states under strain of the perfect supercell, in the DFT code, 3 runs (144 atoms): 71 to 142 s each on one H200.", "HSE06 relaxations and searches for lower states under strain, in the DFT code (143 atoms): 347 s on one H100.", "DD-r²SCAN relaxation and search for lower states of the perfect supercell, in the DFT code (144 atoms): 57 s on one H100.", "DD-r²SCAN relaxation and search for lower states, in the DFT code (143 atoms): 60 s on one H100.", "r²SCAN relaxation and search for lower states of the perfect supercell, in the DFT code (144 atoms): 171 s on 16 vCPUs (AMD EPYC).", "r²SCAN relaxation and search for lower states, in the DFT code (143 atoms): 186 s on 16 vCPUs (AMD EPYC)."]}